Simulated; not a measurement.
{"formula": "V5GaSi2", "space_group": "I4/mcm", "property": "magnetic ground state among collinear orders", "method": {"name": "r²SCAN", "program": "dft", "known_error": "On metals of V to Ni other than oxides and halides in our tests, it told rightly whether a magnet has a net moment or is an antiferromagnet in 82 of 96, made strong magnets' net moments 14% too large on average, and gave moments to 13 of 22 that have no magnetic order. Its competing phases and elements may have used any of our builds. Put on one zero, their energies agreed within 0.13 meV per atom in nine of ten, but about one magnetic run in fifty ended in another state."}, "notes": ["The moments are spins alone, and a site's is that within a sphere whose radius is about 0.4 of its atom's shortest bond.", "A label such as V2 counts that element's sites, in the structure's order.", "Plain r²SCAN's moments in the antiferromagnetic metals that we tested were about right where the measured ones are large, but 1 to 2 μB too high where those are about 2 μB or less. Plain r²SCAN also gives moments, small or large, to many metals that have no magnetic order."], "caution": "Some of these results are doubtful; see the notes after them.", "structure": {"cell": {"a": 9.448, "c": 4.766}, "sites": [["V", "4b", 0, 0.5, 0.25], ["V", "16k", 0.0777, 0.2319, 0], ["Si", "8h", 0.1643, 0.6643, 0], ["Ga", "4a", 0, 0, 0.25]], "relaxed_in": "r²SCAN", "starting_structure": "a guess, made by putting other elements into a structure that a learned potential had relaxed, and scaling its cell"}, "values": {"magnetic_order": "antiferromagnetic", "kind_of_order_is_decided_in_this_method": true, "net_moment_μB_per_formula_unit": 0.0, "site_moments_μB": {"V2": [0.76, -0.76]}, "list_of_orders": [{"order": "the ground state's order (spins opposed in all of the V2–V2 pairs at 2.53 Å)", "energy_meV_per_magnetic_atom": -4.3}, {"order": "no moments", "energy_meV_per_magnetic_atom": 0}]}, "ground_state": {"method": "r²SCAN", "program": "dft", "energy_above_hull_meV_per_atom": 14}, "notes_on_the_results": {"notes": ["By their coarse meshes of k-points, the list's energies can be several meV off.", "Spins are opposed in all of the V2–V2 pairs at 2.54 Å and in all at 2.80 Å. DFT often gives a metal weak moments that the real one lacks, so this one's may not be real.", "This is the lowest state found from eight collinear starts. The list's distances and energies, per magnetic atom, are from rougher runs with fewer k-points, on the structure relaxed from parallel spins. With the two compared states relaxed and with the full k-points, this state lies 6.0 meV per magnetic atom below the state without moments. The atoms that count as magnetic here are 4/5 of the V."]}}